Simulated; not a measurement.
{"formula": "Ba8Hf3Sb4O24", "space_group": "I4/mmm", "property": "surface energy and band edges", "of": {"face": "(1 0 0)", "terminations": ["Ba4O, with 6 O at 0.14 Å beneath it as cut", "Hf3Sb4O16, with Ba4O at 1.92 Å beneath it as cut"]}, "method": {"name": "r²SCAN on a slab", "program": "dft"}, "notes": ["The slab's two sides differ, so its energy and stress are their means, and any pair of numbers is in the order of the terminations.", "The slab is bare and stoichiometric. A learned potential (PET-OMat) chose its cut.", "The values leave out spin–orbit coupling.", "The remaining notes are on the crystal's structure and ground state.", "The gap in r²SCAN is typically 20 to 30% too narrow, by our tests."], "caution": "Some of these results are doubtful; see the notes after them.", "values": {"mean_surface_energy_J_per_m2": null, "ionisation_energy_eV": null, "electron_affinity_eV": null}, "structure": {"cell": {"a": 8.256, "c": 16.635}, "sites": [["Ba", "16m", 0.2336, 0.2336, 0.3816], ["Hf", "2a", 0, 0, 0], ["Hf", "4d", 0, 0.5, 0.25], ["Sb", "4c", 0, 0.5, 0], ["Sb", "4e", 0, 0, 0.2424], ["O", "4e", 0, 0, 0.1247], ["O", "4e", 0, 0, 0.3575], ["O", "8g", 0, 0.5, 0.1243], ["O", "8i", 0.2518, 0, 0], ["O", "8j", 0.2298, 0.5, 0], ["O", "16n", 0, 0.2468, 0.2436]], "relaxed_in": "r²SCAN", "starting_structure": "a guess, made by putting other elements into another crystal's structure, and relaxing or resizing it with learned potentials", "slab": {"atoms": 195, "thickness_A": 20.6, "surface_cell": {"a": 8.26, "b": 16.64, "gamma": 90.0}}}, "ground_state": {"method": "r²SCAN", "program": "dft", "energy_above_hull_meV_per_atom": 0, "magnetic_order": "none"}, "notes_on_the_results": {"notes": ["Those differ slightly, which adds to the error of any difference between the runs, and can by itself fail a check.", "As cut, the slab has an electric field inside, from a polar cut or from charge that passes between its sides, and it wasn't relaxed. Another termination of this face needn't have one. Such a field tilts a slab's levels, and makes its energy depend on its thickness. So its figures are unreliable, and none is given as a value.", "The cut breaks 23.3 Ba–O (2.76 to 3.11 Å), 2.9 Sb–O (1.90 to 2.05 Å) and 2.2 Hf–O (2.08 to 2.09 Å) bonds per nm², for the two new faces together."], "on_the_method": {"known_error": "None applies, since it gives no value."}}, "run_times": {"this_property": ["The learned potential PET-OMat, first guess at the structure, which DFT may not use (39 atoms): 11 s on 4 vCPUs (AMD EPYC).", "The learned potential PET-OMat, screening and relaxations of candidate slabs, 6 runs: from 93 s (at most 128 atoms, 1 face) to 9.6 min (at most 128 atoms, 7 faces) on 16 vCPUs, summing to 27 min.", "r²SCAN single point, 22 runs: from 27 s (78 atoms, 6 k-points, cell with vacuum) to 21 min (117 atoms, 42 k-points, cell with vacuum) on 16 vCPUs, summing to 88 min.", "r²SCAN single point, 6 runs (39 atoms): from 35 s (3×3×3 k-mesh) to 46 s (20 k-points) on 4 vCPUs, summing to 4.1 min.", "r²SCAN relaxation in a fixed cell, 4 runs (4 k-points, cell with vacuum): from 95 s (78 atoms, 9 steps) to 12 min (117 atoms, 21 steps) on 16 vCPUs, summing to 21 min.", "r²SCAN single point with band energies, 2 runs (cell with vacuum): 6.5 min (117 atoms, 12 k-points, bands at 17 k-points) and 16 min (195 atoms, 4 k-points, bands at 12 k-points) on 16 vCPUs (Intel Xeon).", "r²SCAN single point with band energies (39 atoms, 16 k-points, bands at 1 k-point): 24 s on 4 vCPUs (AMD EPYC).", "HSE06 single point with band energies (39 atoms, 16 k-points, bands at 1 k-point): 34 s on 16 vCPUs (Intel Xeon).", "HSE06 single point, 2 runs (4 k-points, cell with vacuum): 3.1 min (78 atoms) and 4.5 min (117 atoms) on 16 vCPUs.", "r²SCAN single point, 2 runs (117 atoms, cell with vacuum): 5.4 min (9 k-points) and 22 min (49 k-points) on 16 vCPUs (Intel Xeon).", "Together these used 52 vCPU-hours.", "These runs were for 7 cuts of its faces together."]}}